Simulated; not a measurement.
{"formula": "Ru4Al3Si", "space_group": "R-3m", "property": "Bader charges", "method": {"name": "r²SCAN, with Bader's analysis of the density", "program": "our DFT code", "known_error": "In our tests on over 100 crystals, our DFT code's and VASP's mean charges of an element differed by 0.01 e in the median, and by about 0.3 e at most, in perchlorates, where our DFT code's match a calculation with all the electrons."}, "notes": ["Sites are numbered by element in the order of the structure's list, and are given only where an element's atoms differ by 0.05 e or more.", "A Bader charge is not an oxidation state: in a salt it's usually smaller, and in an alloy it also counts how the atoms share the space.", "Our own script averages the atoms' charges, and gives any maximum of the density on a bond between two like atoms of a non-metal or metalloid to those atoms.", "Electrons between the atoms, as in an electride, count as an atom's unless the density has a maximum there."], "caution": "The crystal's structure or ground state is in some doubt; see the notes after the results.", "structure": {"cell": {"a": 4.186, "c": 20.493}, "sites": [["Ru", "6c", 0, 0, 0.1279], ["Ru", "6c", 0, 0, 0.3778], ["Al", "3a", 0, 0, 0], ["Al", "6c", 0, 0, 0.2524], ["Si", "3b", 0, 0, 0.5]], "relaxed_in": "r²SCAN", "starting_structure": "a guess, made by putting other elements into another crystal's structure, and relaxing or resizing it with learned potentials"}, "values": {"mean_charges_e": {"Ru": -1.74, "Al": 2.12, "Si": 0.6}, "charges_of_unlike_sites_e": {"Ru1": -1.41, "Ru2": -2.07}, "mean_basin_volumes_Å3": {"Ru": 19.8, "Al": 4.7, "Si": 10.5}}, "ground_state": {"method": "r²SCAN", "program": "our DFT code", "energy_above_hull_meV_per_atom": 0, "magnetic_order": "none"}, "notes_on_the_results": {"notes": ["The remaining notes are on the crystal's structure and ground state.", "Learned potentials relaxed some other structures of this formula and put them higher, and DFT didn't calculate them, so one may still be lower."]}, "run_times": {"this_property": ["Our DFT code, r²SCAN single point with Bader charges (8 atoms, 864 k-points): 28 s on 4 vCPUs (AMD EPYC)."]}}